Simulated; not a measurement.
{"material": "I-42d CuInSe₂(101) on P2/c InTaO₄(010)", "family": "junctions of semiconductors and insulators", "design": {"substrate": "InTaO4", "film": "CuInSe2", "fit": 1}, "method": "One abrupt interface between two stoichiometric slabs in vacuum, at 0 K, with the film strained to the substrate. Indices are on the axes of each space group's standard setting. Each crystal was relaxed beforehand in r²SCAN+rVV10 in VASP. The learned potential PET-MAD ranked its faces and endings, and with D3 chose the arrangement, and but for magnetic metals and some other magnets set the film's thinning and inner displacements and each slab's far face, which DFT holds as they are. r²SCAN+rVV10 in our DFT code (PAW, 480 eV, dipole correction) relaxed up to 6 Å on each side of the interface, and the same atoms of each slab alone, for up to three pairs of endings. The values are those of the pair with the highest work of separation less the cost of its two cuts, which is the potential's less what the bare slabs gain in DFT. Band edges are those of the unstrained bulk crystals in HSE06, plus any spin–orbit shift from r²SCAN in VASP, lined up by the atoms' potentials in each slab's middle, and followed to the interface along any field there.", "check_against_measurements": {"summary": "The valence offsets were compared with published measurements on 103 pairs, whatever face was measured, and the conduction offsets on 40, many of them derived from measured gaps. They were 0.91 and 0.93 eV off (root mean square). Half of the valence offsets were within 0.38 eV, but 19 missed by over 1 eV, and the worst by 3.9 eV. Sorted afterwards, those with a face that is said to be made neutral by a partly filled plane, or with a warning of a field, did no better than predicting no change, and those with a gap of over 6 eV were about 1.2 eV off. The work and the dipole are unchecked. About a fifth of the library was added after this comparison: most of its magnets, ordered alloys and semimetals, every crystal of over 24 atoms, and those with Pr, Nd or a noble gas.", "properties": {"valence offset": {"bar": "missed, with a mean error in a change of 0.92 eV, against a bar of 0.35 and 1.76 for predicting no change", "least_change_taken_as_resolved": "0.95 eV"}, "conduction offset": {"bar": "missed, with a mean error in a change of 0.70 eV, against a bar of 0.35 and 1.42 for predicting no change", "least_change_taken_as_resolved": "0.95 eV"}}}, "known_limit": "Our DFT code often warns that a k-mesh, which is shifted off Γ, lacks the crystal's symmetry. For 107 bulk crystals with that warning, the HSE06 gaps were within 0.1 eV of VASP's. Its effect on the slabs is untested.", "warnings": ["Nothing tests how far the two crystals would react in time, or whether this interface could be grown. Other faces, endings or oxygen contents can give very different values."], "caution": "Some of these results are doubtful; see the notes after them.", "substrate": {"formula": "InTaO4", "space_group": "P2/c", "lattice_lengths_A": [4.837, 5.782, 5.162], "face": "(010)", "cells_in_the_ending": 1, "outer_planes_before_relaxing": "O₂, In at 0.3 Å, Ta at 1.2 Å, O₂ at 1.6 Å", "on_the_relaxed_bare_face": "each element's outermost atom lies at a depth of 0.0 Å for O, 0.5 Å for In and 1.1 Å for Ta", "hse06_gap_eV": 5.36, "r2scan_rvv10_gap_without_spin_orbit_coupling_eV": 4.31, "spin_orbit_coupling_included": true, "bare_ionisation_energy_eV": 8.06, "bare_electron_affinity_eV": 2.7}, "film": {"formula": "CuInSe2", "space_group": "I-42d", "lattice_lengths_A": [5.786, 5.786, 11.613], "face": "(101)", "cells_in_the_ending": 1, "outer_planes_before_relaxing": "Se, In at 0.8 Å, Se at 1.5 Å, In at 2.1 Å", "on_the_relaxed_bare_face": "each element's outermost atom lies at a depth of 0.0 Å for Se, 1.4 Å for In and 3.3 Å for Cu", "note": "The lattice lengths are the unstrained crystal's, and the bare levels the strained film's.", "hse06_gap_eV": 0.74, "r2scan_rvv10_gap_without_spin_orbit_coupling_eV": 0.03, "spin_orbit_coupling_included": true, "bare_ionisation_energy_eV": 5.65, "bare_electron_affinity_eV": 4.91}, "fit": "2 cells of CuInSe₂(101) on 3 of InTaO₄(010), with [1-1-1] along [10-1], in 74.9 Å² and 224 atoms; the film is strained by +2.4% and −2.6% in the plane and +0.5% along its normal", "values": {"valence_offset_eV": 3.25, "conduction_offset_eV": -1.36, "work_of_separation_J_per_m2": 0.68, "shortest_distance_across_A": 2.14, "interface_dipole_eV": 0.84, "alignment": "straddling (type I), with the lower conduction edge in CuInSe₂ and the higher valence edge in CuInSe₂"}, "standard_errors": {}, "definitions": {"valence_offset_eV": "The film's valence edge less the substrate's.", "conduction_offset_eV": "The film's conduction edge less the substrate's.", "work_of_separation_J_per_m2": "The energy to part the interface into two relaxed slabs, with the film still strained.", "shortest_distance_across_A": "The shortest distance between an atom of the substrate and one of the film.", "interface_dipole_eV": "How far joining raises the film's levels against the substrate's, from where a common vacuum level puts them."}, "search": ["the learned potential PET-MAD, with D3's dispersion, relaxed 32 placings of 2 pairs of endings, and has a work of separation of 0.68 J/m² for this one", "InTaO₄ ends, before relaxing and in one cell of its face, in O₂, In at 0.3 Å, Ta at 1.2 Å, O₂ at 1.6 Å", "CuInSe₂ ends, before relaxing and in one cell of its face, in Se, In at 0.8 Å, Se at 1.5 Å, In at 2.1 Å"], "other_endings": ["in the same DFT with CuInSe₂ ending in Cu, Se at 0.6 Å, Cu at 1.3 Å, Se at 1.8 Å, which ranks 0.14 J/m² behind: valence offset +2.35 eV, conduction offset −2.27 eV, dipole −0.14 eV and work of separation 0.54 J/m², with a bare ionisation energy of 5.57 eV for CuInSe₂ and Cu–O nearest across (its joined cell's furthest atom, of Cu, moved 1.34 Å; less sure, for a rearranged joined cell and a rearranged bare slab)"], "bonding": "shortest distance across 2.14 Å (In–O, the film's atom first); contacts within 1.17 times their covalent radii and 0.7 Å of both atoms' shortest: In–O 4.0 per nm² at 2.14–2.36 Å, Se–In 2.7 per nm² at 2.54–2.57 Å", "structure": {"cell_A": [[4.957, 5.161, 0.0], [-9.555, 5.161, 0.0], [0.0, 0.0, 61.44]], "symbols": "O O In Ta O O O O Ta In O O O O In Ta O O O O Ta In O O O O In Ta O O O O Ta In O O O O In Ta O O O O Ta In O O O O In Ta O O O O Ta In O O O O In Ta O O O O Ta In O O O O In Ta O O O O Ta In O O O O In Ta O O O O Ta In O O O O In Ta O O O O Ta In O O O O In Ta O O O O Ta In O O O O In Ta O O O O Ta In O O O O In Ta O O O O Ta In O O Cu Se Cu Se In Se In Se Cu Se Cu Se In Se In Se Cu Se Cu Se In Se In Se Cu Se Cu Se In Se In Se Cu Se Cu Se In Se In Se Cu Se Cu Se In Se In Se Cu Se Cu Se In Se In Se Cu Se Cu Se In Se In Se Cu Se Cu Se In Se In Se Cu Se Cu Se In Se In Se", "substrate_atoms": 144, "positions_from_the_learned_potential_A": [[-3.41, 7.44, 6.65], [-1.13, 5.47, 6.65], [-4.63, 9.04, 7.18], [-2.27, 6.45, 7.77], [-8.2, 4.89, 8.29], [-1.18, 8.01, 8.29], [-1.25, 5.47, 9.43], [-3.29, 7.44, 9.43], [-2.21, 9.03, 9.88], [-4.69, 6.45, 10.69], [-0.97, 8.25, 11.06], [-8.4, 4.65, 11.06], [-3.51, 7.23, 12.41], [-1.03, 5.67, 12.41], [-4.63, 9.03, 12.76], [-2.27, 6.45, 13.62], [-8.18, 4.84, 14.03], [-1.19, 8.07, 14.03], [-1.25, 5.49, 15.21], [-3.29, 7.42, 15.21], [-7.17, 3.87, 15.62], [-4.69, 6.45, 16.48], [-0.97, 8.25, 16.82], [-8.4, 4.65, 16.82], [-3.51, 7.23, 18.2], [-1.03, 5.67, 18.2], [-4.63, 9.03, 18.54], [-2.27, 6.45, 19.4], [-8.18, 4.84, 19.81], [-1.19, 8.07, 19.81], [-1.25, 5.49, 20.99], [-3.29, 7.42, 20.99], [-7.17, 3.87, 21.4], [-4.69, 6.45, 22.26], [-0.97, 8.25, 22.6], [-8.4, 4.65, 22.6], [-3.5, 7.23, 24.0], [-1.04, 5.69, 24.02], [-4.6, 9.03, 24.31], [-2.3, 6.44, 25.21], [-8.08, 4.85, 25.54], [-1.13, 8.05, 25.64], [-1.4, 5.55, 26.92], [-3.29, 7.52, 26.73], [-7.08, 3.92, 27.2], [-4.88, 6.98, 27.94], [-1.01, 8.24, 28.55], [-8.4, 4.66, 28.23], [1.3, 2.28, 6.65], [-5.97, 5.47, 6.65], [0.09, 3.88, 7.18], [-7.11, 6.45, 7.77], [1.47, 4.89, 8.29], [-6.01, 8.01, 8.29], [-6.09, 5.47, 9.43], [1.43, 2.28, 9.43], [2.51, 3.87, 9.88], [0.03, 1.29, 10.69], [-5.81, 8.25, 11.06], [1.27, 4.65, 11.06], [1.21, 2.07, 12.41], [-5.87, 5.67, 12.41], [0.09, 3.87, 12.76], [-7.11, 6.45, 13.62], [1.49, 4.84, 14.03], [-6.03, 8.07, 14.03], [-6.09, 5.49, 15.21], [1.43, 2.25, 15.21], [2.51, 3.87, 15.62], [0.03, 1.29, 16.48], [-5.81, 8.25, 16.82], [1.27, 4.65, 16.82], [1.21, 2.07, 18.2], [-5.87, 5.67, 18.2], [0.09, 3.87, 18.54], [-7.11, 6.45, 19.4], [1.49, 4.84, 19.81], [-6.03, 8.07, 19.81], [-6.09, 5.49, 20.99], [1.43, 2.25, 20.99], [2.51, 3.87, 21.4], [0.03, 1.29, 22.26], [-5.81, 8.25, 22.6], [1.27, 4.65, 22.6], [1.25, 2.1, 23.98], [-5.83, 5.69, 24.01], [0.06, 3.87, 24.25], [-7.09, 6.46, 25.16], [1.41, 4.86, 25.54], [-5.95, 8.07, 25.71], [-6.04, 5.58, 26.89], [1.41, 2.27, 26.73], [2.37, 3.96, 27.05], [0.01, 1.24, 27.93], [-6.28, 8.4, 28.62], [1.39, 4.97, 28.35], [-3.53, 2.28, 6.65], [3.71, 5.47, 6.65], [-4.75, 3.88, 7.18], [-2.39, 1.29, 7.77], [-3.36, 4.89, 8.29], [-1.3, 2.85, 8.29], [3.59, 5.47, 9.43], [-3.41, 2.28, 9.43], [-2.33, 3.87, 9.88], [0.15, 6.45, 10.69], [-1.09, 3.09, 11.06], [-3.57, 4.65, 11.06], [-3.63, 2.07, 12.41], [3.81, 5.67, 12.41], [-4.75, 3.87, 12.76], [-2.39, 1.29, 13.62], [-3.35, 4.84, 14.03], [-1.31, 2.91, 14.03], [3.59, 5.49, 15.21], [-3.41, 2.25, 15.21], [-2.33, 3.87, 15.62], [0.15, 6.45, 16.48], [-1.09, 3.09, 16.82], [-3.57, 4.65, 16.82], [-3.63, 2.07, 18.2], [3.81, 5.67, 18.2], [-4.75, 3.87, 18.54], [-2.39, 1.29, 19.4], [-3.35, 4.84, 19.81], [-1.31, 2.91, 19.81], [3.59, 5.49, 20.99], [-3.41, 2.25, 20.99], [-2.33, 3.87, 21.4], [0.15, 6.45, 22.26], [-1.09, 3.09, 22.6], [-3.57, 4.65, 22.6], [-3.63, 2.07, 23.93], [3.83, 5.65, 23.96], [-4.74, 3.86, 24.3], [-2.38, 1.33, 25.11], [-3.37, 4.83, 25.63], [-1.35, 2.91, 25.5], [3.61, 5.44, 26.66], [-3.4, 2.18, 26.71], [-2.34, 3.8, 27.24], [0.08, 6.54, 27.95], [-0.93, 3.09, 28.15], [-3.49, 4.03, 28.66], [-0.46, 6.45, 54.03], [2.5, 3.3, 54.79], [-3.05, 2.59, 53.42], [-1.19, 4.43, 53.25], [1.36, 4.03, 52.6], [2.51, 6.25, 51.76], [0.04, 0.48, 51.19], [1.32, 2.59, 50.39], [-3.65, 2.03, 49.9], [-2.3, 3.92, 49.23], [0.02, 3.58, 48.6], [1.23, 5.6, 48.09], [3.68, 5.13, 47.29], [-0.07, 2.19, 46.63], [0.08, 6.66, 45.99], [-3.53, 3.59, 45.18], [-1.22, 3.06, 44.7], [0.13, 4.95, 44.02], [2.44, 4.6, 43.4], [-1.3, 1.47, 42.88], [-1.14, 6.15, 42.09], [2.36, 3.21, 41.43], [-2.44, 2.53, 40.79], [-1.1, 4.62, 39.97], [1.21, 4.08, 39.49], [2.56, 5.97, 38.82], [-0.08, 0.47, 38.19], [1.13, 2.49, 37.68], [-3.67, 2.02, 36.88], [-2.47, 4.24, 36.22], [-0.01, 3.55, 35.58], [1.31, 5.65, 34.78], [3.63, 5.12, 34.25], [0.04, 1.86, 33.65], [-0.05, 6.54, 32.99], [-6.17, 8.59, 32.55], [-1.28, 3.1, 31.66], [-0.1, 5.3, 30.95], [2.31, 4.44, 30.33], [-0.68, 0.95, 30.4], [-7.71, 6.45, 54.03], [-4.76, 3.3, 54.79], [-5.35, 7.75, 53.42], [-3.49, 9.59, 53.25], [-5.9, 4.03, 52.6], [-4.75, 6.25, 51.76], [-2.26, 5.64, 51.19], [-0.98, 7.75, 50.39], [-5.95, 7.19, 49.9], [-4.6, 9.08, 49.23], [-2.28, 8.74, 48.6], [-6.03, 5.6, 48.09], [-3.57, 5.13, 47.29], [-2.37, 7.35, 46.63], [-7.17, 6.66, 45.99], [-5.83, 8.75, 45.18], [-3.52, 8.22, 44.7], [-7.13, 4.95, 44.02], [-4.81, 4.6, 43.4], [-3.6, 6.63, 42.88], [-8.4, 6.15, 42.09], [-4.9, 3.21, 41.43], [-4.74, 7.69, 40.79], [-8.36, 4.62, 39.97], [-6.05, 4.08, 39.49], [-4.7, 5.97, 38.82], [-2.38, 5.63, 38.19], [-1.17, 7.65, 37.68], [-5.97, 7.18, 36.88], [-4.77, 9.4, 36.22], [-2.31, 8.71, 35.58], [-5.86, 5.6, 34.82], [-3.57, 5.06, 34.2], [-2.34, 7.04, 33.6], [-7.21, 6.49, 33.07], [-3.72, 3.39, 32.45], [-3.68, 8.42, 31.75], [-7.13, 5.24, 31.05], [-4.87, 4.26, 30.25], [-3.47, 6.53, 30.01]], "relaxed_positions_A": [[-3.41, 7.44, 6.65], [-1.13, 5.47, 6.65], [-4.63, 9.04, 7.18], [-2.27, 6.45, 7.77], [-8.2, 4.89, 8.29], [-1.18, 8.01, 8.29], [-1.25, 5.47, 9.43], [-3.29, 7.44, 9.43], [-2.21, 9.03, 9.88], [-4.69, 6.45, 10.69], [-0.97, 8.25, 11.06], [-8.4, 4.65, 11.06], [-3.51, 7.23, 12.41], [-1.03, 5.67, 12.41], [-4.63, 9.03, 12.76], [-2.27, 6.45, 13.62], [-8.18, 4.84, 14.03], [-1.19, 8.07, 14.03], [-1.25, 5.49, 15.21], [-3.29, 7.42, 15.21], [-7.17, 3.87, 15.62], [-4.69, 6.45, 16.48], [-0.97, 8.25, 16.82], [-8.4, 4.65, 16.82], [-3.51, 7.23, 18.2], [-1.03, 5.67, 18.2], [-4.63, 9.03, 18.54], [-2.27, 6.45, 19.4], [-8.18, 4.84, 19.81], [-1.19, 8.07, 19.81], [-1.25, 5.49, 20.99], [-3.29, 7.42, 20.99], [-7.17, 3.87, 21.4], [-4.69, 6.45, 22.26], [-0.97, 8.25, 22.6], [-8.4, 4.65, 22.6], [-3.5, 7.24, 23.98], [-1.05, 5.69, 24.0], [-4.61, 9.03, 24.34], [-2.29, 6.45, 25.21], [-8.09, 4.84, 25.54], [-1.14, 8.05, 25.63], [-1.37, 5.55, 26.89], [-3.31, 7.51, 26.72], [-7.1, 3.9, 27.23], [-4.85, 6.91, 27.99], [-1.01, 8.23, 28.54], [-8.42, 4.66, 28.23], [1.3, 2.28, 6.65], [-5.97, 5.47, 6.65], [0.09, 3.88, 7.18], [-7.11, 6.45, 7.77], [1.47, 4.89, 8.29], [-6.01, 8.01, 8.29], [-6.09, 5.47, 9.43], [1.43, 2.28, 9.43], [2.51, 3.87, 9.88], [0.03, 1.29, 10.69], [-5.81, 8.25, 11.06], [1.27, 4.65, 11.06], [1.21, 2.07, 12.41], [-5.87, 5.67, 12.41], [0.09, 3.87, 12.76], [-7.11, 6.45, 13.62], [1.49, 4.84, 14.03], [-6.03, 8.07, 14.03], [-6.09, 5.49, 15.21], [1.43, 2.25, 15.21], [2.51, 3.87, 15.62], [0.03, 1.29, 16.48], [-5.81, 8.25, 16.82], [1.27, 4.65, 16.82], [1.21, 2.07, 18.2], [-5.87, 5.67, 18.2], [0.09, 3.87, 18.54], [-7.11, 6.45, 19.4], [1.49, 4.84, 19.81], [-6.03, 8.07, 19.81], [-6.09, 5.49, 20.99], [1.43, 2.25, 20.99], [2.51, 3.87, 21.4], [0.03, 1.29, 22.26], [-5.81, 8.25, 22.6], [1.27, 4.65, 22.6], [1.25, 2.09, 23.97], [-5.84, 5.69, 23.99], [0.06, 3.87, 24.28], [-7.1, 6.45, 25.16], [1.42, 4.85, 25.55], [-5.96, 8.05, 25.69], [-6.05, 5.57, 26.88], [1.39, 2.27, 26.72], [2.39, 3.93, 27.08], [-0.01, 1.25, 27.96], [-6.24, 8.37, 28.61], [1.41, 4.94, 28.36], [-3.53, 2.28, 6.65], [3.71, 5.47, 6.65], [-4.75, 3.88, 7.18], [-2.39, 1.29, 7.77], [-3.36, 4.89, 8.29], [-1.3, 2.85, 8.29], [3.59, 5.47, 9.43], [-3.41, 2.28, 9.43], [-2.33, 3.87, 9.88], [0.15, 6.45, 10.69], [-1.09, 3.09, 11.06], [-3.57, 4.65, 11.06], [-3.63, 2.07, 12.41], [3.81, 5.67, 12.41], [-4.75, 3.87, 12.76], [-2.39, 1.29, 13.62], [-3.35, 4.84, 14.03], [-1.31, 2.91, 14.03], [3.59, 5.49, 15.21], [-3.41, 2.25, 15.21], [-2.33, 3.87, 15.62], [0.15, 6.45, 16.48], [-1.09, 3.09, 16.82], [-3.57, 4.65, 16.82], [-3.63, 2.07, 18.2], [3.81, 5.67, 18.2], [-4.75, 3.87, 18.54], [-2.39, 1.29, 19.4], [-3.35, 4.84, 19.81], [-1.31, 2.91, 19.81], [3.59, 5.49, 20.99], [-3.41, 2.25, 20.99], [-2.33, 3.87, 21.4], [0.15, 6.45, 22.26], [-1.09, 3.09, 22.6], [-3.57, 4.65, 22.6], [-3.63, 2.07, 23.93], [3.81, 5.65, 23.95], [-4.74, 3.86, 24.33], [-2.39, 1.32, 25.13], [-3.37, 4.84, 25.62], [-1.36, 2.91, 25.51], [3.62, 5.43, 26.65], [-3.41, 2.17, 26.73], [-2.35, 3.82, 27.24], [0.07, 6.51, 28.02], [-0.95, 3.11, 28.16], [-3.53, 4.11, 28.61], [-0.44, 6.45, 54.08], [2.52, 3.3, 54.85], [-3.02, 2.6, 53.48], [-1.17, 4.44, 53.31], [1.38, 4.03, 52.65], [2.53, 6.26, 51.81], [0.06, 0.48, 51.25], [1.34, 2.59, 50.44], [-3.63, 2.03, 49.95], [-2.28, 3.92, 49.28], [0.04, 3.58, 48.66], [1.25, 5.6, 48.14], [3.71, 5.13, 47.35], [-0.05, 2.19, 46.68], [0.11, 6.66, 46.05], [-3.51, 3.6, 45.23], [-1.2, 3.06, 44.75], [0.15, 4.95, 44.08], [2.47, 4.6, 43.45], [-1.28, 1.47, 42.93], [-1.12, 6.16, 42.14], [2.38, 3.22, 41.48], [-2.42, 2.53, 40.84], [-1.08, 4.62, 40.03], [1.23, 4.09, 39.54], [2.58, 5.97, 38.87], [-0.06, 0.47, 38.25], [1.15, 2.5, 37.73], [-3.65, 2.02, 36.93], [-2.44, 4.24, 36.27], [0.01, 3.56, 35.63], [1.34, 5.65, 34.83], [3.67, 5.12, 34.32], [0.07, 1.87, 33.68], [-0.0, 6.6, 33.06], [-6.13, 8.61, 32.6], [-1.22, 3.14, 31.73], [-0.07, 5.37, 30.99], [2.33, 4.42, 30.37], [-0.69, 0.98, 30.42], [-7.69, 6.45, 54.08], [-4.73, 3.3, 54.85], [-5.32, 7.76, 53.48], [-3.47, 9.6, 53.31], [-5.87, 4.03, 52.65], [-4.73, 6.26, 51.81], [-2.23, 5.64, 51.25], [-0.96, 7.75, 50.44], [-5.92, 7.19, 49.95], [-4.57, 9.08, 49.28], [-2.26, 8.74, 48.66], [-6.01, 5.6, 48.14], [-3.55, 5.13, 47.35], [-2.34, 7.35, 46.68], [-7.15, 6.66, 46.05], [-5.81, 8.76, 45.23], [-3.5, 8.22, 44.75], [-7.1, 4.95, 44.08], [-4.79, 4.6, 43.45], [-3.58, 6.63, 42.93], [-8.38, 6.16, 42.14], [-4.87, 3.22, 41.48], [-4.72, 7.69, 40.84], [-8.33, 4.62, 40.03], [-6.02, 4.09, 39.54], [-4.67, 5.97, 38.87], [-2.36, 5.63, 38.25], [-1.15, 7.66, 37.73], [-5.95, 7.18, 36.93], [-4.74, 9.4, 36.27], [-2.29, 8.72, 35.63], [-5.85, 5.6, 34.87], [-3.55, 5.09, 34.28], [-2.3, 7.05, 33.63], [-7.17, 6.51, 33.11], [-3.68, 3.43, 32.51], [-3.65, 8.46, 31.8], [-7.09, 5.28, 31.07], [-4.82, 4.3, 30.32], [-3.41, 6.57, 30.05]], "largest_force_eV_per_A": 0.049}, "notes_on_the_results": {"warnings": ["r²SCAN all but closes CuInSe₂'s gap, so its edges are less sure.", "The crystals have begun to react or mix, and the values include that. These atoms have lost at least half of their shortest bonds to their own crystal, and are bonded to the other: 1 O of InTaO₄ (from In to In)."]}, "run_times": ["structure search with the learned potential PET-MAD and D3 (224 atoms): 662 s on 16 vCPUs (AMD EPYC).", "r²SCAN+rVV10 potentials and edges of a bulk crystal in our DFT code, 2 runs (8 to 12 atoms): 5 to 10 s each on 16 vCPUs (AMD EPYC).", "HSE06 band edges of a bulk crystal in our DFT code, 2 runs (8 to 12 atoms): 8 to 13 s each on 16 vCPUs (AMD EPYC).", "r²SCAN+rVV10 relaxation of a slab in our DFT code, 5 runs (80 to 224 atoms): 73 to 2,912 s each on 16 vCPUs (Intel Xeon).", "r²SCAN+rVV10 single point of a slab in our DFT code, 5 runs (80 to 224 atoms): 94 to 1,052 s each on 16 vCPUs (Intel Xeon)."]}